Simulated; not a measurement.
{"material": "Cm AlGa₃N₄(010) [wurtzite (11-20)] on P6₃mc AlN(11-20)", "family": "junctions of semiconductors and insulators", "design": {"substrate": "AlN", "film": "AlGa3N4", "fit": 1}, "method": "One abrupt interface between two stoichiometric slabs in vacuum, at 0 K, with the film strained to the substrate. Indices are on the axes of each space group's standard setting. Each crystal was relaxed beforehand in r²SCAN+rVV10 in VASP. The learned potential PET-MAD ranked its faces and endings, and with D3 chose the arrangement, and but for magnetic metals and some other magnets set the film's thinning and inner displacements and each slab's far face, which DFT holds as they are. r²SCAN+rVV10 in our DFT code (PAW, 480 eV, dipole correction) relaxed up to 6 Å on each side of the interface, and the same atoms of each slab alone, for up to three pairs of endings. The values are those of the pair with the highest work of separation less the cost of its two cuts, which is the potential's less what the bare slabs gain in DFT. Band edges are those of the unstrained bulk crystals in HSE06, plus any spin–orbit shift from r²SCAN in VASP, lined up by the atoms' potentials in each slab's middle, and followed to the interface along any field there.", "check_against_measurements": {"summary": "The valence offsets were compared with published measurements on 103 pairs, whatever face was measured, and the conduction offsets on 40, many of them derived from measured gaps. They were 0.91 and 0.93 eV off (root mean square). Half of the valence offsets were within 0.38 eV, but 19 missed by over 1 eV, and the worst by 3.9 eV. Sorted afterwards, those with a face that is said to be made neutral by a partly filled plane, or with a warning of a field, did no better than predicting no change, and those with a gap of over 6 eV were about 1.2 eV off. The work and the dipole are unchecked. About a fifth of the library was added after this comparison: most of its magnets, ordered alloys and semimetals, every crystal of over 24 atoms, and those with Pr, Nd or a noble gas.", "properties": {"valence offset": {"bar": "missed, with a mean error in a change of 0.92 eV, against a bar of 0.35 and 1.76 for predicting no change", "least_change_taken_as_resolved": "0.95 eV"}, "conduction offset": {"bar": "missed, with a mean error in a change of 0.70 eV, against a bar of 0.35 and 1.42 for predicting no change", "least_change_taken_as_resolved": "0.95 eV"}}}, "known_limit": "Our DFT code often warns that a k-mesh, which is shifted off Γ, lacks the crystal's symmetry. For 107 bulk crystals with that warning, the HSE06 gaps were within 0.1 eV of VASP's. Its effect on the slabs is untested.", "warnings": ["AlGa₃N₄ is a small ordered cell, which stands for a crystal whose mixed atoms are usually disordered. Its gap and band edges may differ from a random one's by a few tenths of an eV.", "Nothing tests how far the two crystals would react in time, or whether this interface could be grown. Other faces, endings or oxygen contents can give very different values."], "substrate": {"formula": "AlN", "space_group": "P6_3mc", "lattice_lengths_A": [3.102, 3.102, 4.972], "face": "(11-20)", "cells_in_the_ending": 1, "outer_planes_before_relaxing": "Al₂N₂, Al₂N₂ at 1.6 Å", "on_the_relaxed_bare_face": "each element's outermost atom lies at a depth of 0.0 Å for N and 0.2 Å for Al", "hse06_gap_eV": 5.64, "r2scan_rvv10_gap_without_spin_orbit_coupling_eV": 4.88, "spin_orbit_coupling_included": false, "bare_ionisation_energy_eV": 6.84, "bare_electron_affinity_eV": 1.2}, "film": {"formula": "AlGa3N4", "space_group": "Cm", "lattice_lengths_A": [11.642, 3.161, 5.475], "face": "(010)", "cells_in_the_ending": 1, "outer_planes_before_relaxing": "AlGa₃N₄, AlGa₃N₄ at 1.6 Å", "on_the_relaxed_bare_face": "each element's outermost atom lies at a depth of 0.0 Å for N, 0.2 Å for Ga and 0.3 Å for Al", "note": "The lattice lengths are the unstrained crystal's, and the bare levels the strained film's.", "hse06_gap_eV": 3.73, "r2scan_rvv10_gap_without_spin_orbit_coupling_eV": 2.87, "spin_orbit_coupling_included": true, "bare_ionisation_energy_eV": 6.59, "bare_electron_affinity_eV": 2.86}, "fit": "1 cell of AlGa₃N₄(010) on 2 of AlN(11-20), with [001] along [1-100], in 53.4 Å² and 192 atoms; the film is strained by −1.9% and −3.2% in the plane and +1.8% along its normal", "values": {"valence_offset_eV": 0.6, "conduction_offset_eV": -1.31, "work_of_separation_J_per_m2": 5.17, "shortest_distance_across_A": 1.87, "interface_dipole_eV": 0.34, "alignment": "straddling (type I), with the lower conduction edge in AlGa₃N₄ and the higher valence edge in AlGa₃N₄"}, "standard_errors": {}, "definitions": {"valence_offset_eV": "The film's valence edge less the substrate's.", "conduction_offset_eV": "The film's conduction edge less the substrate's.", "work_of_separation_J_per_m2": "The energy to part the interface into two relaxed slabs, with the film still strained.", "shortest_distance_across_A": "The shortest distance between an atom of the substrate and one of the film.", "interface_dipole_eV": "How far joining raises the film's levels against the substrate's, from where a common vacuum level puts them."}, "search": ["the learned potential PET-MAD, with D3's dispersion, relaxed 32 placings, and has a work of separation of 5.18 J/m² for this one", "AlN ends, before relaxing and in one cell of its face, in Al₂N₂, Al₂N₂ at 1.6 Å", "AlGa₃N₄ ends, before relaxing and in one cell of its face, in AlGa₃N₄, AlGa₃N₄ at 1.6 Å", "AlGa₃N₄'s indices are on its ordered cell's axes, and its (010) is the (11-20) face of its parent wurtzite"], "other_endings": [], "bonding": "shortest distance across 1.87 Å (N–Al, the film's atom first); contacts within 1.17 times their covalent radii and 0.7 Å of both atoms' shortest: N–Al 7.5 per nm² at 1.87–1.88 Å, Al–N 1.9 per nm² at 1.89 Å, Ga–N 5.6 per nm² at 1.94 Å", "structure": {"cell_A": [[0.0, 5.372, 0.0], [-9.944, 0.0, 0.0], [0.0, 0.0, 50.4]], "symbols": "Al Al N N Al Al N N Al Al N N Al Al N N Al Al N N Al Al N N Al Al N N Al Al N N Al Al N N Al Al N N Al Al N N Al Al N N Al Al N N Al Al N N Al Al N N Al Al N N Al Al N N Al Al N N Al Al N N Al Al N N Al Al N N Al Al N N Al Al N N Al Al N N Ga Ga Ga Al N N N N Ga Ga Ga Al N N N N Ga Ga Ga Al N N N N Ga Ga Ga Al N N N N Ga Ga Ga Al N N N N Ga Ga Ga Al N N N N Ga Ga Ga Al N N N N Ga Ga Ga Al N N N N Ga Ga Ga Al N N N N Ga Ga Ga Al N N N N Ga Ga Ga Al N N N N Ga Ga Ga Al N N N N", "substrate_atoms": 96, "positions_from_the_learned_potential_A": [[-0.1, 0.73, 7.21], [-2.59, 4.64, 7.21], [-1.86, 0.9, 7.04], [-4.35, 4.48, 7.04], [-9.94, 3.57, 8.52], [-2.48, 1.8, 8.52], [-1.89, 3.58, 8.56], [-4.38, 1.79, 8.56], [-0.01, 0.89, 10.13], [-2.49, 4.48, 10.13], [-1.91, 0.91, 10.11], [-4.39, 4.47, 10.11], [-0.01, 3.58, 11.67], [-2.49, 1.79, 11.67], [-1.9, 3.58, 11.66], [-4.39, 1.79, 11.67], [-0.01, 0.9, 13.21], [-2.49, 4.48, 13.21], [-1.91, 0.9, 13.21], [-4.39, 4.48, 13.21], [-0.01, 3.58, 14.76], [-2.49, 1.79, 14.76], [-1.91, 3.58, 14.76], [-4.39, 1.79, 14.76], [-0.01, 0.9, 16.32], [-2.49, 4.48, 16.32], [-1.91, 0.9, 16.32], [-4.39, 4.48, 16.32], [-0.01, 3.58, 17.87], [-2.49, 1.79, 17.87], [-1.91, 3.58, 17.87], [-4.39, 1.79, 17.87], [-0.01, 0.89, 19.41], [-2.5, 4.48, 19.41], [-1.91, 0.89, 19.41], [-4.39, 4.48, 19.41], [-0.01, 3.58, 20.96], [-2.49, 1.79, 20.96], [-1.91, 3.58, 20.96], [-4.39, 1.79, 20.96], [-0.01, 0.89, 22.5], [-2.5, 4.48, 22.5], [-1.91, 0.89, 22.51], [-4.39, 4.48, 22.51], [-0.01, 3.58, 24.04], [-2.5, 1.8, 24.05], [-1.89, 3.57, 24.03], [-4.38, 1.81, 24.02], [-5.07, 0.73, 7.21], [-7.56, 4.64, 7.21], [-6.84, 0.9, 7.04], [-9.32, 4.48, 7.04], [-4.97, 3.57, 8.52], [-7.46, 1.8, 8.52], [-6.87, 3.58, 8.56], [-9.35, 1.79, 8.56], [-4.98, 0.89, 10.13], [-7.47, 4.48, 10.13], [-6.88, 0.91, 10.11], [-9.37, 4.47, 10.11], [-4.98, 3.58, 11.67], [-7.47, 1.79, 11.67], [-6.88, 3.58, 11.66], [-9.36, 1.79, 11.67], [-4.98, 0.9, 13.21], [-7.47, 4.48, 13.21], [-6.88, 0.9, 13.21], [-9.36, 4.48, 13.21], [-4.98, 3.58, 14.76], [-7.47, 1.79, 14.76], [-6.88, 3.58, 14.76], [-9.36, 1.79, 14.76], [-4.98, 0.9, 16.32], [-7.47, 4.48, 16.32], [-6.88, 0.9, 16.32], [-9.36, 4.48, 16.32], [-4.98, 3.58, 17.87], [-7.47, 1.79, 17.87], [-6.88, 3.58, 17.87], [-9.36, 1.79, 17.87], [-4.98, 0.89, 19.41], [-7.47, 4.48, 19.41], [-6.88, 0.89, 19.41], [-9.36, 4.48, 19.41], [-4.98, 3.58, 20.96], [-7.47, 1.79, 20.96], [-6.88, 3.58, 20.96], [-9.36, 1.79, 20.96], [-4.98, 0.89, 22.5], [-7.47, 4.48, 22.51], [-6.88, 0.9, 22.51], [-9.36, 4.48, 22.5], [-5.0, 3.58, 24.04], [-7.47, 1.8, 24.05], [-6.88, 3.58, 24.07], [-9.35, 1.81, 24.02], [-5.1, 3.4, 43.1], [-7.61, 1.93, 43.09], [-0.13, 3.43, 43.1], [-2.6, 1.94, 43.07], [-6.91, 3.64, 43.25], [-9.41, 1.71, 43.36], [-1.93, 3.6, 43.3], [-4.35, 1.73, 43.32], [-0.03, 0.88, 41.73], [-2.51, 4.48, 41.71], [-4.98, 0.89, 41.73], [-7.47, 4.48, 41.7], [-1.95, 0.95, 41.66], [-4.42, 4.45, 41.68], [-6.9, 0.88, 41.68], [-9.34, 4.45, 41.68], [-5.01, 3.58, 40.06], [-7.48, 1.79, 40.05], [-0.02, 3.59, 40.05], [-2.51, 1.79, 40.05], [-6.94, 3.64, 40.07], [-9.4, 1.76, 40.09], [-1.94, 3.57, 40.07], [-4.38, 1.77, 40.08], [-0.03, 0.91, 38.47], [-2.51, 4.47, 38.47], [-4.99, 0.92, 38.47], [-7.47, 4.47, 38.47], [-1.96, 0.95, 38.47], [-4.42, 4.46, 38.47], [-6.91, 0.88, 38.47], [-9.34, 4.47, 38.47], [-5.0, 3.59, 36.86], [-7.48, 1.78, 36.86], [-0.02, 3.6, 36.86], [-2.5, 1.78, 36.86], [-6.93, 3.63, 36.86], [-9.39, 1.78, 36.86], [-1.94, 3.56, 36.86], [-4.37, 1.79, 36.86], [-0.03, 0.91, 35.25], [-2.51, 4.47, 35.25], [-4.99, 0.92, 35.25], [-7.47, 4.47, 35.25], [-1.96, 0.95, 35.25], [-4.42, 4.46, 35.25], [-6.91, 0.88, 35.25], [-9.34, 4.47, 35.25], [-5.0, 3.59, 33.64], [-7.48, 1.78, 33.64], [-0.02, 3.6, 33.64], [-2.5, 1.78, 33.64], [-6.93, 3.63, 33.64], [-9.39, 1.78, 33.64], [-1.94, 3.56, 33.64], [-4.37, 1.79, 33.64], [-0.03, 0.91, 32.03], [-2.51, 4.47, 32.03], [-4.99, 0.92, 32.03], [-7.47, 4.47, 32.03], [-1.96, 0.95, 32.03], [-4.42, 4.46, 32.03], [-6.91, 0.88, 32.03], [-9.34, 4.47, 32.03], [-5.01, 3.59, 30.43], [-7.48, 1.79, 30.43], [-0.01, 3.6, 30.43], [-2.5, 1.78, 30.43], [-6.93, 3.63, 30.43], [-9.39, 1.78, 30.43], [-1.93, 3.56, 30.43], [-4.37, 1.78, 30.43], [-0.04, 0.9, 28.83], [-2.5, 4.47, 28.83], [-4.99, 0.91, 28.83], [-7.47, 4.47, 28.83], [-1.96, 0.95, 28.84], [-4.42, 4.46, 28.83], [-6.91, 0.88, 28.83], [-9.34, 4.46, 28.83], [-5.01, 3.59, 27.22], [-7.47, 1.78, 27.22], [-0.01, 3.6, 27.22], [-2.5, 1.78, 27.23], [-6.93, 3.64, 27.23], [-9.39, 1.77, 27.23], [-1.93, 3.56, 27.23], [-4.37, 1.78, 27.22], [-0.02, 0.9, 25.61], [-2.5, 4.47, 25.63], [-4.99, 0.91, 25.62], [-7.47, 4.47, 25.63], [-1.95, 0.95, 25.64], [-4.43, 4.44, 25.6], [-6.92, 0.89, 25.6], [-9.35, 4.45, 25.6]], "relaxed_positions_A": [[-0.1, 0.73, 7.21], [-2.59, 4.64, 7.21], [-1.86, 0.9, 7.04], [-4.35, 4.48, 7.04], [-9.94, 3.57, 8.52], [-2.48, 1.8, 8.52], [-1.89, 3.58, 8.56], [-4.38, 1.79, 8.56], [-0.01, 0.89, 10.13], [-2.49, 4.48, 10.13], [-1.91, 0.91, 10.11], [-4.39, 4.47, 10.11], [-0.01, 3.58, 11.67], [-2.49, 1.79, 11.67], [-1.9, 3.58, 11.66], [-4.39, 1.79, 11.67], [-0.01, 0.9, 13.21], [-2.49, 4.48, 13.21], [-1.91, 0.9, 13.21], [-4.39, 4.48, 13.21], [-0.01, 3.58, 14.76], [-2.49, 1.79, 14.76], [-1.91, 3.58, 14.76], [-4.39, 1.79, 14.76], [-0.01, 0.9, 16.32], [-2.49, 4.48, 16.32], [-1.91, 0.9, 16.32], [-4.39, 4.48, 16.32], [-0.01, 3.58, 17.87], [-2.49, 1.79, 17.87], [-1.91, 3.58, 17.87], [-4.39, 1.79, 17.87], [-0.01, 0.89, 19.41], [-2.49, 4.48, 19.42], [-1.91, 0.9, 19.42], [-4.39, 4.48, 19.42], [-0.01, 3.58, 20.97], [-2.49, 1.79, 20.97], [-1.91, 3.58, 20.96], [-4.39, 1.79, 20.96], [-0.01, 0.89, 22.51], [-2.5, 4.48, 22.52], [-1.9, 0.89, 22.52], [-4.39, 4.48, 22.52], [-0.0, 3.58, 24.06], [-2.5, 1.8, 24.07], [-1.89, 3.57, 24.04], [-4.38, 1.81, 24.03], [-5.07, 0.73, 7.21], [-7.56, 4.64, 7.21], [-6.84, 0.9, 7.04], [-9.32, 4.48, 7.04], [-4.97, 3.57, 8.52], [-7.46, 1.8, 8.52], [-6.87, 3.58, 8.56], [-9.35, 1.79, 8.56], [-4.98, 0.89, 10.13], [-7.47, 4.48, 10.13], [-6.88, 0.91, 10.11], [-9.37, 4.47, 10.11], [-4.98, 3.58, 11.67], [-7.47, 1.79, 11.67], [-6.88, 3.58, 11.66], [-9.36, 1.79, 11.67], [-4.98, 0.9, 13.21], [-7.47, 4.48, 13.21], [-6.88, 0.9, 13.21], [-9.36, 4.48, 13.21], [-4.98, 3.58, 14.76], [-7.47, 1.79, 14.76], [-6.88, 3.58, 14.76], [-9.36, 1.79, 14.76], [-4.98, 0.9, 16.32], [-7.47, 4.48, 16.32], [-6.88, 0.9, 16.32], [-9.36, 4.48, 16.32], [-4.98, 3.58, 17.87], [-7.47, 1.79, 17.87], [-6.88, 3.58, 17.87], [-9.36, 1.79, 17.87], [-4.98, 0.9, 19.42], [-7.47, 4.48, 19.42], [-6.88, 0.9, 19.42], [-9.36, 4.48, 19.41], [-4.98, 3.58, 20.97], [-7.47, 1.79, 20.97], [-6.88, 3.58, 20.97], [-9.36, 1.79, 20.96], [-4.98, 0.9, 22.51], [-7.47, 4.48, 22.52], [-6.87, 0.9, 22.52], [-9.36, 4.48, 22.51], [-5.0, 3.58, 24.06], [-7.47, 1.8, 24.07], [-6.88, 3.58, 24.08], [-9.35, 1.81, 24.03], [-5.11, 3.4, 43.13], [-7.61, 1.93, 43.12], [-0.13, 3.42, 43.12], [-2.61, 1.94, 43.1], [-6.91, 3.64, 43.28], [-9.41, 1.71, 43.39], [-1.93, 3.59, 43.33], [-4.36, 1.73, 43.35], [-0.04, 0.88, 41.75], [-2.51, 4.48, 41.74], [-4.99, 0.89, 41.75], [-7.47, 4.48, 41.72], [-1.96, 0.95, 41.68], [-4.42, 4.45, 41.71], [-6.91, 0.87, 41.7], [-9.34, 4.45, 41.71], [-5.01, 3.58, 40.08], [-7.48, 1.79, 40.08], [-0.02, 3.59, 40.08], [-2.51, 1.79, 40.08], [-6.94, 3.64, 40.1], [-9.4, 1.76, 40.11], [-1.94, 3.57, 40.1], [-4.38, 1.77, 40.11], [-0.03, 0.9, 38.49], [-2.51, 4.46, 38.49], [-4.99, 0.92, 38.49], [-7.48, 4.46, 38.49], [-1.96, 0.94, 38.49], [-4.42, 4.46, 38.49], [-6.91, 0.88, 38.49], [-9.35, 4.47, 38.49], [-5.01, 3.59, 36.88], [-7.48, 1.78, 36.88], [-0.02, 3.6, 36.88], [-2.5, 1.78, 36.88], [-6.93, 3.63, 36.88], [-9.4, 1.78, 36.88], [-1.94, 3.56, 36.88], [-4.37, 1.78, 36.88], [-0.03, 0.9, 35.27], [-2.51, 4.46, 35.27], [-4.99, 0.92, 35.27], [-7.48, 4.46, 35.27], [-1.96, 0.94, 35.27], [-4.42, 4.46, 35.27], [-6.91, 0.88, 35.27], [-9.35, 4.47, 35.27], [-5.01, 3.59, 33.66], [-7.48, 1.78, 33.67], [-0.02, 3.6, 33.66], [-2.5, 1.78, 33.66], [-6.93, 3.63, 33.66], [-9.4, 1.78, 33.66], [-1.94, 3.56, 33.67], [-4.37, 1.78, 33.66], [-0.03, 0.9, 32.06], [-2.51, 4.46, 32.06], [-4.99, 0.92, 32.06], [-7.48, 4.46, 32.06], [-1.96, 0.94, 32.06], [-4.42, 4.46, 32.06], [-6.91, 0.88, 32.06], [-9.35, 4.47, 32.06], [-5.01, 3.59, 30.45], [-7.48, 1.78, 30.45], [-0.01, 3.6, 30.45], [-2.5, 1.78, 30.46], [-6.94, 3.63, 30.45], [-9.39, 1.77, 30.45], [-1.93, 3.56, 30.45], [-4.37, 1.78, 30.45], [-0.04, 0.9, 28.85], [-2.51, 4.47, 28.85], [-4.99, 0.91, 28.85], [-7.48, 4.47, 28.85], [-1.97, 0.95, 28.85], [-4.42, 4.46, 28.84], [-6.91, 0.88, 28.85], [-9.35, 4.46, 28.84], [-5.01, 3.59, 27.24], [-7.48, 1.78, 27.24], [-0.01, 3.6, 27.24], [-2.5, 1.78, 27.25], [-6.94, 3.64, 27.25], [-9.39, 1.77, 27.24], [-1.94, 3.57, 27.25], [-4.38, 1.77, 27.24], [-0.02, 0.9, 25.63], [-2.51, 4.47, 25.64], [-4.99, 0.91, 25.63], [-7.47, 4.47, 25.65], [-1.96, 0.95, 25.66], [-4.43, 4.44, 25.61], [-6.93, 0.89, 25.62], [-9.35, 4.44, 25.61]], "largest_force_eV_per_A": 0.04}, "run_times": ["structure search with the learned potential PET-MAD and D3 (192 atoms): 383 s on 16 vCPUs (AMD EPYC).", "r²SCAN+rVV10 potentials and edges of a bulk crystal in our DFT code, 2 runs (4 to 8 atoms): 4 to 8 s each on 16 vCPUs (AMD EPYC, Intel Xeon).", "HSE06 band edges of a bulk crystal in our DFT code, 2 runs (4 to 8 atoms): 8 to 14 s each on 16 vCPUs (Intel Xeon).", "r²SCAN+rVV10 relaxation of a slab in our DFT code, 3 runs (96 to 192 atoms): 38 to 223 s each on 16 vCPUs (AMD EPYC, Intel Xeon).", "r²SCAN+rVV10 single point of a slab in our DFT code, 3 runs (96 to 192 atoms): 19 to 113 s each on 16 vCPUs (AMD EPYC, Intel Xeon)."]}